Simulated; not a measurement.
{"property": "cleavage with guests", "host": "Si", "host_structure": "diamond-cubic", "plane": "(1 1 1)", "guest": "H between sites", "coverage": "15.61 per nm², which is 2 in 1 of the plane's own cells", "series": ["The cleavage of diamond-cubic Si on (1 1 1), with guests between sites, 2 in 1 cell", "The cleavage of diamond-cubic Si on (1 1 1), with H between sites"], "definition": "The guests lie in an ordered sheet at the cut. The work of separation is the energy to part the crystal at a cut, per unit area, and so is the sum of the two new faces' energies. The rigid one moves the two sides apart with no atom relaxed, and the traction is its slope with the opening. The relaxed work's change for each guest is the guest's energy on the new face less that in the crystal, which is the segregation energy in Rice and Wang's theory of embrittlement. A negative one weakens the crystal. The number of guests is fixed, as in a fast fracture, and every cell is neutral. The relaxed work takes them from their lowest form in the crystal to their lowest on a face, and the rigid one parts the crystal as it has relaxed around them. The rigid values are those of one cut. The cut one layer further along, or one that leaves the guests on the other half, can be weaker. Other defects of the same atoms in the crystal, such as a guest on a host atom's site, with that atom pushed out, weren't searched, and may be lower. The z axis is the plane's normal, so a slab's upper face is (1 1 1).", "method": "r²SCAN in VASP 6.6.1 (a patched build), on 12 sites that are 18.8 Å thick, in a cell of 3.85 × 3.85 Å at 60°, with about 12.5 Å of vacuum once they're apart. The learned potential PET-MAD ranked the plane's cuts, of which r²SCAN's lowest was taken, and searched the clean faces for a reconstruction in this cell. It then relaxed the guest from a grid over the faces and from just under them, with the second on either face or in a molecule, and from the crystal's empty spheres and bonds near the cut, in 428 relaxations. r²SCAN relaxed the lowest forms, and every value and structure here is DFT's. In the crystal the plane's lattice and the cell's lean were held, and its height relaxed on the coarser mesh, so the traction at no opening isn't quite zero. The guest was given no moment of its own in its relaxations. Proposed forms in which a layer peels off, or a whole dense plane of a clean face slides onto other sites, were left out, since in a metastable crystal they begin another phase. The slab's middle, with 4 of its atoms, was held as in the crystal. The rest was relaxed on 36 k-points, and the energy is on 75 k-points, with Gaussian smearing of 0.1 eV and, where its faces differ, a dipole correction. A relaxation had that only if the slab has a gap and its two vacuum levels differ by over 1 eV. The closed cell has the same points in the plane, and its cut was opened by lengthening its third vector, with fewer points along that as it opens. All values are from plane waves to 600 eV and the PAW datasets Si and H_GW. Stresses were corrected for the basis's Pulay stress. Moments, parallel on each face, were tried on the atoms that lose bonds, in the rigid cut and in any low slab with a gap under 0.6 eV. A magnetic state is given if it's over 4 meV lower, so where moments are just setting in, a traction can be too high by a few per cent of the peak. PBEsol and r²SCAN+rVV10 repeated the key energies, and the traction at r²SCAN's peak, as single points on its structures, strained to their own lattices, but for r²SCAN+rVV10, which is on r²SCAN's. HSE06 repeated the relaxed work on the unstrained structures and 16 k-points, with r²SCAN's change to the finer mesh added. The other functionals had the starting moments of r²SCAN's magnetic states, and tried no others. Bader's charges are from critic2. Its grid moves them by up to 0.07 e among the perfect crystal's like atoms, whose mean is given. In Si's buckled faces they make the raised atoms positive, though those are usually held to take the electrons, so they aren't a measure of how the dangling bonds are filled. Neighbours are listed out to 2.87 Å, or to 1.22 times the nearest one's distance if that is more, and gaps are those on the k-mesh. There is no spin–orbit coupling, zero-point motion or temperature.", "known_errors": "Values of this sort haven't been checked against measurements. In a few tests, a finer k-mesh, a thicker slab or single points in a second code, our DFT code, moved a guest's change in the relaxed work by about 0.01 eV, or under 1% of its cell's work. A harder search of 9 random cases moved none by over 0.01 eV. Those forms are included, but a face, or a guest on a site, may have a lower one too. The changes in the rigid work and the traction depend far more on the guest's form, and on how it lies to the cut: with N in AlN, two equally low forms give the first as 0.0 and −1.0 eV. ", "doubts": ["Some of these results are doubtful; see the notes after them."], "change_in_the_relaxed_work_eV_per_guest": {"r2SCAN": -1.25, "PBEsol": -1.3, "r2SCAN+rVV10": -1.32, "HSE06": -1.28}, "agreement_on_that_change": "The methods agree on the sign. They span 0.07 eV, or 5% of their mean size.", "change_in_the_relaxed_work_percent": {"r2SCAN": -99.9, "PBEsol": -99.6, "r2SCAN+rVV10": -97.4, "HSE06": -99.7}, "change_in_the_rigid_work_eV_per_guest": {"r2SCAN": -1.27, "PBEsol": -1.32, "r2SCAN+rVV10": -1.34}, "change_in_the_peak_traction_percent": {"r2SCAN": -99.8, "PBEsol": -99.7, "r2SCAN+rVV10": -98.5}, "agreement_on_the_traction's_change": "The methods agree on the sign. They span 1.3 percentage points, or 1% of their mean size.", "relaxed_work_of_separation_J_per_m2": {"with_guests": {"r2SCAN": 0.004, "PBEsol": 0.013, "r2SCAN+rVV10": 0.09, "HSE06": 0.008}, "clean": {"r2SCAN": 3.14, "PBEsol": 3.26, "r2SCAN+rVV10": 3.4, "HSE06": 3.2}}, "peak_traction_GPa": {"with_guests": {"r2SCAN": 0.05, "PBEsol": 0.07, "r2SCAN+rVV10": 0.35}, "clean": {"r2SCAN": 22.2, "PBEsol": 21.4, "r2SCAN+rVV10": 22.7}}, "cut": {"bonds_broken_in_the_cell": "1 Si–Si of 2.36 Å", "outermost_atoms": "1 Si on both faces", "gap_between_its_atomic_planes_ang": 2.36}, "perfect_crystal_r2SCAN": {"space_group": "Fd-3m (227)", "conventional_cell_to_which_the_indices_refer": {"a_ang": 5.44}, "gap_eV": 0.8, "atoms": [{"element": "Si", "neighbours_ang": "4 Si at 2.356", "bader_charge_e": 0.0}]}, "guest_in_the_crystal_r2SCAN": {"guests": [{"distance_from_the_cut's_middle_ang": 1.35, "neighbours_ang": "1 Si at 1.494, 1 H at 2.694", "bader_charge_e": -0.63}, {"distance_from_the_cut's_middle_ang": 1.35, "neighbours_ang": "1 Si at 1.494, 1 H at 2.694", "bader_charge_e": -0.63}], "expansion_along_the_normal_on_the_coarser_mesh_ang": 3.25, "gap_eV": 1.05, "starts_on_the_coarser_mesh": [{"start": "one of the search's", "ended": "as the one given"}, {"start": "one of the search's", "energy_eV": 0.0}, {"start": "one of the search's", "energy_eV": 0.0}, {"start": "a shake of the best", "energy_eV": 0.0}], "structure": {"cell_ang": [[3.847, 0.0, 0.0], [1.923, 3.331, 0.0], [0.0, 0.0, 22.093]], "atoms_ang": ["Si 1.814 1.186 2.930", "Si 3.738 2.297 3.688", "Si 3.739 2.298 6.040", "Si 5.663 3.409 6.822", "Si 5.665 3.410 9.176", "Si 7.589 4.521 9.959", "Si 7.590 4.521 12.314", "Si 9.514 5.632 13.097", "Si 9.517 5.633 15.451", "Si 11.441 6.744 16.233", "Si 11.442 6.745 18.585", "Si 13.366 7.856 19.342", "H 1.834 1.198 20.836", "H 1.805 1.181 1.437"]}}, "guest_on_a_face_r2SCAN": {"guests": [{"face": "upper", "height_over_the_host's_outermost_atom_ang": 1.49, "neighbours_ang": "1 Si at 1.493", "bader_charge_e": -0.63}, {"face": "lower", "height_over_the_host's_outermost_atom_ang": 1.49, "neighbours_ang": "1 Si at 1.493", "bader_charge_e": -0.63}], "slab_gap_eV": 1.05, "ionisation_energy_of_the_highest_filled_level_which_may_be_a_surface_state_eV": 4.85, "starts_on_the_coarser_mesh": [{"start": "one of the search's", "ended": "as the one given"}, {"start": "a shake of the best", "energy_eV": 0.0}, {"start": "the parted crystal", "energy_eV": 0.0}], "structure": {"cell_ang": [[3.847, 0.0, 0.0], [1.923, 3.331, 0.0], [0.0, 0.0, 29.0]], "atoms_ang": ["Si 1.923 1.112 6.284", "Si 3.846 2.222 7.044", "Si 3.846 2.222 9.395", "Si 5.770 3.332 10.177", "Si 5.770 3.332 12.531", "Si 7.693 4.443 13.316", "Si 7.693 4.443 15.672", "Si 9.616 5.553 16.457", "Si 9.616 5.553 18.811", "Si 11.540 6.664 19.593", "Si 11.540 6.664 21.945", "Si 13.463 7.774 22.705", "H 1.923 1.112 24.198", "H 5.770 1.112 4.791"]}}, "clean_slab_r2SCAN": {"ionisation_energy_of_the_highest_filled_level_which_may_be_a_surface_state_eV": 4.5, "moment_muB_per_cell": 2.0, "largest_move_from_the_crystal's_sites_ang": 0.08}, "rigid_opening_with_guests_r2SCAN": {"columns": ["opening_ang", "energy_J_per_m2", "traction_GPa", "gap_eV"], "rows": ["0 | 0.0 | -0.05 | 1.05", "0.25 | 0.0 | 0.02 | 1.05", "0.45 | 0.0 | 0.04 | 1.05", "0.6 | 0.001 | 0.03 | 1.05", "0.65 | 0.001 | 0.05 | 1.05", "0.9 | 0.002 | 0.03 | 1.05", "1.4 | 0.003 | 0.02 | 1.05", "2.2 | 0.003 | 0.01 | 1.05", "apart | 0.005 | – | 1.05"]}, "rigid_opening_clean_r2SCAN": {"columns": ["opening_ang", "energy_J_per_m2", "traction_GPa", "gap_eV", "largest_moment_muB"], "rows": ["0 | 0.0 | 0.01 | 0.81 | –", "0.25 | 0.252 | 17.1 | 0.78 | –", "0.45 | 0.648 | 21.6 | 0.74 | –", "0.6 | 0.979 | 22.2 | 0.7 | –", "0.65 | 1.09 | 22.2 | 0.68 | –", "0.9 | 1.627 | 20.5 | 0.57 | –", "1.4 | 2.519 | 15.0 | 0.2 | –", "2.2 | 3.051 | 2.63 | 0.58 | 0.24", "apart | 3.193 | – | 0.67 | 0.26"]}, "notes_on_the_results": {"doubts": ["The guests by themselves part the crystal by 3.2 Å, so the work is only what is left of it. A work under about 0.02 J/m², or a traction under about 0.5 GPa, is within its error of zero."]}, "run_times": ["r²SCAN relaxation of the crystal, in VASP (2 atoms): 70 s on 16 vCPUs (AMD EPYC).", "a search of cuts and their faces on the learned potential PET-MAD (12 atoms): 92 s on 16 vCPUs (AMD EPYC).", "r²SCAN relaxation of a slab, in VASP, 5 runs (12 to 14 atoms): 86 to 318 s each on 16 vCPUs (AMD EPYC, Intel Xeon).", "r²SCAN relaxation of a slab, from a shake, in VASP, 3 runs (12 to 14 atoms): 368 to 446 s each on 16 vCPUs (AMD EPYC).", "a search of faces in a wider cell on the learned potential PET-MAD (12 atoms): 137 s on 16 vCPUs (AMD EPYC).", "a search of a guest's sites on the learned potential PET-MAD (12 atoms): 128 s on 16 vCPUs (AMD EPYC).", "r²SCAN single point of the closed cell, in VASP, 5 runs (12 to 14 atoms): 17 to 278 s each on 16 vCPUs (AMD EPYC, Intel Xeon).", "r²SCAN single point of a slab, in VASP, 6 runs (12 to 14 atoms): 88 to 668 s each on 16 vCPUs (AMD EPYC).", "r²SCAN single point of a partly opened cut, in VASP, 14 runs (12 to 14 atoms): 69 to 272 s each on 16 vCPUs (AMD EPYC, Intel Xeon).", "PBEsol relaxation of the crystal, in VASP (2 atoms): 32 s on 16 vCPUs (AMD EPYC).", "PBEsol single point of the closed cell, in VASP, 2 runs (12 to 14 atoms): 16 to 56 s each on 16 vCPUs (AMD EPYC).", "PBEsol single point of a slab, in VASP, 4 runs (12 to 14 atoms): 53 to 64 s each on 16 vCPUs (AMD EPYC).", "PBEsol single point of a partly opened cut, in VASP, 2 runs (12 to 14 atoms): 18 to 84 s each on 16 vCPUs (AMD EPYC, Intel Xeon).", "r²SCAN+rVV10 single point of the closed cell, in VASP, 2 runs (12 to 14 atoms): 41 to 190 s each on 16 vCPUs (AMD EPYC).", "r²SCAN+rVV10 single point of a slab, in VASP, 4 runs (12 to 14 atoms): 128 to 176 s each on 16 vCPUs (AMD EPYC).", "r²SCAN+rVV10 single point of a partly opened cut, in VASP, 2 runs (12 to 14 atoms): 70 to 260 s each on 16 vCPUs (AMD EPYC).", "HSE06 single point of the closed cell, in VASP, 2 runs (12 to 14 atoms): 97 to 183 s each on 32 vCPUs (AMD EPYC).", "HSE06 single point of a slab, in VASP, 2 runs (12 to 14 atoms): 140 to 189 s each on 32 vCPUs (AMD EPYC).", "r²SCAN trial of moments, in VASP (14 atoms): 198 s on 16 vCPUs (AMD EPYC).", "a search of a guest's sites in the crystal on the learned potential PET-MAD (12 atoms): 102 s on 16 vCPUs (Intel Xeon).", "r²SCAN relaxation of the crystal with its guest, in VASP, 3 runs (14 atoms): 209 to 274 s each on 16 vCPUs (AMD EPYC).", "r²SCAN relaxation of the crystal with its guest, from a shake, in VASP (14 atoms): 237 s on 16 vCPUs (AMD EPYC)."]}